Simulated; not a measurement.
{"material": "P6₃/mmc InGaO₃(0001) on P6₃/mmc K₃Sb(0001)", "family": "junctions of semiconductors and insulators", "design": {"substrate": "K3Sb", "film": "InGaO3", "fit": 1}, "method": "One abrupt interface between two stoichiometric slabs in vacuum, at 0 K, with the film strained to the substrate. Indices are on the axes of each space group's standard setting. Each crystal was relaxed beforehand in r²SCAN+rVV10 in VASP. The learned potential PET-MAD ranked its faces and endings, and with D3 chose the arrangement, and but for magnetic metals and some other magnets set the film's thinning and inner displacements and each slab's far face, which DFT holds as they are. r²SCAN+rVV10 in our DFT code (PAW, 480 eV, dipole correction) relaxed up to 6 Å on each side of the interface, and the same atoms of each slab alone, for up to three pairs of endings. The values are those of the pair with the highest work of separation less the cost of its two cuts, which is the potential's less what the bare slabs gain in DFT. Band edges are those of the unstrained bulk crystals in HSE06, plus any spin–orbit shift from r²SCAN in VASP, lined up by the atoms' potentials in each slab's middle, and followed to the interface along any field there.", "check_against_measurements": {"summary": "The valence offsets were compared with published measurements on 103 pairs, whatever face was measured, and the conduction offsets on 40, many of them derived from measured gaps. They were 0.91 and 0.93 eV off (root mean square). Half of the valence offsets were within 0.38 eV, but 19 missed by over 1 eV, and the worst by 3.9 eV. Sorted afterwards, those with a face that is said to be made neutral by a partly filled plane, or with a warning of a field, did no better than predicting no change, and those with a gap of over 6 eV were about 1.2 eV off. The work and the dipole are unchecked. About a fifth of the library was added after this comparison: most of its magnets, ordered alloys and semimetals, every crystal of over 24 atoms, and those with Pr, Nd or a noble gas.", "properties": {"valence offset": {"bar": "missed, with a mean error in a change of 0.92 eV, against a bar of 0.35 and 1.76 for predicting no change", "least_change_taken_as_resolved": "0.95 eV"}, "conduction offset": {"bar": "missed, with a mean error in a change of 0.70 eV, against a bar of 0.35 and 1.42 for predicting no change", "least_change_taken_as_resolved": "0.95 eV"}}}, "warnings": ["Nothing tests how far the two crystals would react in time, or whether this interface could be grown. Other faces, endings or oxygen contents can give very different values."], "caution": "Some of these results are doubtful; see the notes after them.", "substrate": {"formula": "K3Sb", "space_group": "P6_3/mmc", "lattice_lengths_A": [6.03, 6.03, 10.693], "face": "(0001)", "cells_in_the_ending": 1, "outer_planes_before_relaxing": "K, KSb at 1.8 Å", "on_the_relaxed_bare_face": "each element's outermost atom lies at a depth of 0.0 Å for K and 1.7 Å for Sb", "hse06_gap_eV": 0.87, "r2scan_rvv10_gap_without_spin_orbit_coupling_eV": 0.79, "spin_orbit_coupling_included": true, "bare_ionisation_energy_eV": 2.59, "bare_electron_affinity_eV": 1.72}, "film": {"formula": "InGaO3", "space_group": "P6_3/mmc", "lattice_lengths_A": [3.322, 3.322, 12.027], "face": "(0001)", "cells_in_the_ending": 2, "outer_planes_before_relaxing": "GaO, O₂ at 2.0 Å", "on_the_relaxed_bare_face": "each element's outermost atom lies at a depth of 0.0 Å for O, 0.6 Å for Ga and 3.4 Å for In", "note": "The lattice lengths are the unstrained crystal's, and the bare levels the strained film's.", "hse06_gap_eV": 3.3, "r2scan_rvv10_gap_without_spin_orbit_coupling_eV": 2.19, "spin_orbit_coupling_included": true, "bare_ionisation_energy_eV": 7.61, "bare_electron_affinity_eV": 4.32}, "fit": "6 cells of InGaO₃(0001) on 2 of K₃Sb(0001), with [01-10] along [11-20], in 63.0 Å² and 130 atoms; the film is strained by +4.8% and +4.8% in the plane and −4.4% along its normal", "values": {"valence_offset_eV": -3.44, "conduction_offset_eV": -1.01, "work_of_separation_J_per_m2": 1.47, "shortest_distance_across_A": 2.39, "interface_dipole_eV": 1.58, "alignment": "a broken gap (type III), with the lower conduction edge in InGaO₃ and the higher valence edge in K₃Sb"}, "standard_errors": {"valence_offset_eV": 0.2, "conduction_offset_eV": 0.2, "interface_dipole_eV": 0.2}, "definitions": {"valence_offset_eV": "The film's valence edge less the substrate's.", "conduction_offset_eV": "The film's conduction edge less the substrate's.", "work_of_separation_J_per_m2": "The energy to part the interface into two relaxed slabs, with the film still strained.", "shortest_distance_across_A": "The shortest distance between an atom of the substrate and one of the film.", "interface_dipole_eV": "How far joining raises the film's levels against the substrate's, from where a common vacuum level puts them.", "standard_errors": "Rough allowances for tied endings, a field in a slab, charge in r²SCAN's bands or a semimetal's gap on the k-mesh. They aren't statistical, and leave out the method's own error."}, "search": ["the learned potential PET-MAD, with D3's dispersion, relaxed 32 placings, and has a work of separation of 1.57 J/m² for this one", "K₃Sb ends, before relaxing and in one cell of its face, in K, KSb at 1.8 Å", "InGaO₃(0001) is made neutral by a partly filled outer plane, and ends, before relaxing and in 2 cells of its face, in GaO, O₂ at 2.0 Å"], "other_endings": [], "bonding": "shortest distance across 2.39 Å (O–K, the film's atom first); contacts within 1.17 times their covalent radii and 0.7 Å of both atoms' shortest: O–K 23.8 per nm² at 2.39–2.97 Å, Ga–Sb 3.2 per nm² at 2.53–2.64 Å, Ga–K 6.4 per nm² at 2.90–3.13 Å, In–K 1.6 per nm² at 3.13 Å", "structure": {"cell_A": [[6.03, 0.0, 0.0], [0.0, 10.444, 0.0], [0.0, 0.0, 57.6]], "symbols": "K K Sb K K K Sb K K K Sb K K K Sb K K K Sb K K K Sb K K K Sb K K K Sb K K K Sb K K K Sb K Ga O O O In In O O Ga O Ga O O O In In O O Ga O Ga O O O In In O O O Ga Ga O O O In In O O Ga O Ga O O O In In O O Ga O Ga O O O In In O O O Ga Ga O O O In In O O Ga O Ga O O O In In O O Ga O Ga O O O In In O O O Ga", "substrate_atoms": 40, "positions_from_the_learned_potential_A": [[0.0, 3.48, 7.22], [0.0, 10.44, 9.0], [3.02, 1.75, 8.95], [6.02, 3.48, 10.78], [3.02, 1.74, 12.56], [0.0, 0.0, 14.34], [6.03, 3.48, 14.34], [3.02, 1.74, 16.13], [6.03, 3.48, 17.9], [0.0, 0.0, 19.69], [3.02, 1.74, 19.69], [6.03, 3.48, 21.48], [3.02, 1.74, 23.25], [0.0, 0.0, 25.04], [6.03, 3.48, 25.04], [3.02, 1.74, 26.82], [0.08, 3.82, 29.27], [0.03, 0.21, 29.79], [3.13, 2.12, 29.99], [1.4, 2.27, 32.68], [3.02, 8.7, 7.22], [3.02, 5.22, 9.0], [0.01, 6.97, 8.95], [3.01, 8.7, 10.78], [6.03, 6.96, 12.56], [3.02, 5.22, 14.34], [3.02, 8.7, 14.34], [6.03, 6.96, 16.13], [3.02, 8.7, 17.9], [3.02, 5.22, 19.69], [6.03, 6.96, 19.69], [3.02, 8.7, 21.48], [6.03, 6.96, 23.25], [3.02, 5.22, 25.04], [3.02, 8.7, 25.04], [6.03, 6.96, 26.82], [3.02, 8.54, 29.24], [2.71, 6.27, 32.17], [5.96, 7.04, 30.27], [1.05, 9.17, 32.7], [3.41, 4.05, 49.76], [3.36, 5.79, 50.38], [0.69, 5.79, 47.82], [3.64, 4.05, 47.96], [5.76, 4.05, 46.94], [2.63, 5.79, 46.83], [1.72, 7.53, 45.9], [4.65, 5.79, 45.96], [1.67, 7.53, 44.03], [5.69, 4.05, 44.03], [4.69, 5.79, 44.03], [2.68, 5.79, 44.03], [1.67, 7.53, 42.12], [4.69, 5.79, 42.12], [5.69, 4.05, 41.15], [2.68, 5.79, 41.15], [0.67, 5.79, 40.19], [3.68, 4.05, 40.19], [0.67, 5.79, 38.28], [5.69, 4.05, 38.28], [3.68, 4.05, 38.28], [2.68, 5.79, 38.28], [0.56, 5.76, 36.39], [3.75, 4.1, 36.34], [5.71, 4.05, 35.31], [2.57, 5.77, 35.57], [1.71, 7.5, 34.53], [4.97, 5.82, 34.07], [5.62, 3.8, 32.01], [5.59, 5.57, 32.32], [3.41, 7.53, 49.76], [3.36, 9.27, 50.38], [0.69, 9.27, 47.82], [3.64, 7.53, 47.96], [5.76, 7.53, 46.94], [2.63, 9.27, 46.83], [1.72, 0.57, 45.9], [4.65, 9.27, 45.96], [1.67, 0.57, 44.03], [5.69, 7.53, 44.03], [4.69, 9.27, 44.03], [2.68, 9.27, 44.03], [1.67, 0.56, 42.12], [4.69, 9.27, 42.12], [5.69, 7.53, 41.15], [2.68, 9.27, 41.15], [0.67, 9.27, 40.19], [3.68, 7.53, 40.19], [0.67, 9.27, 38.28], [5.69, 7.53, 38.28], [3.68, 7.53, 38.28], [2.68, 9.27, 38.28], [0.61, 9.25, 36.38], [3.76, 7.48, 36.33], [5.73, 7.49, 35.42], [2.66, 9.25, 35.57], [1.73, 0.53, 34.54], [4.67, 9.33, 34.36], [3.19, 8.83, 31.69], [4.26, 9.8, 32.62], [3.41, 0.57, 49.76], [3.36, 2.31, 50.38], [0.69, 2.31, 47.82], [3.64, 0.57, 47.96], [5.76, 0.57, 46.94], [2.63, 2.31, 46.83], [1.72, 4.05, 45.9], [4.65, 2.31, 45.96], [1.67, 4.05, 44.03], [5.69, 0.57, 44.03], [4.69, 2.31, 44.03], [2.68, 2.31, 44.03], [1.67, 4.05, 42.12], [4.69, 2.31, 42.12], [5.69, 0.57, 41.15], [2.68, 2.31, 41.15], [0.67, 2.31, 40.19], [3.68, 0.57, 40.19], [0.67, 2.31, 38.28], [5.69, 0.57, 38.28], [3.68, 0.57, 38.28], [2.68, 2.31, 38.28], [0.61, 2.32, 36.34], [3.75, 0.58, 36.38], [5.73, 0.57, 35.46], [2.68, 2.33, 35.52], [1.72, 4.09, 34.48], [4.53, 2.38, 34.24], [5.41, 0.69, 32.25], [4.48, 2.37, 32.28]], "relaxed_positions_A": [[0.0, 3.48, 7.22], [0.0, 10.44, 9.0], [3.02, 1.75, 8.95], [6.02, 3.48, 10.78], [3.02, 1.74, 12.56], [0.0, 0.0, 14.34], [6.03, 3.48, 14.34], [3.02, 1.74, 16.13], [6.03, 3.48, 17.9], [0.0, 0.0, 19.69], [3.02, 1.74, 19.69], [6.03, 3.48, 21.48], [3.02, 1.74, 23.25], [0.0, 0.0, 25.04], [6.03, 3.48, 25.04], [3.02, 1.74, 26.82], [0.01, 3.84, 29.23], [0.02, 0.22, 29.73], [3.09, 2.09, 30.03], [1.34, 2.28, 32.68], [3.02, 8.7, 7.22], [3.02, 5.22, 9.0], [0.01, 6.97, 8.95], [3.01, 8.7, 10.78], [6.03, 6.96, 12.56], [3.02, 5.22, 14.34], [3.02, 8.7, 14.34], [6.03, 6.96, 16.13], [3.02, 8.7, 17.9], [3.02, 5.22, 19.69], [6.03, 6.96, 19.69], [3.02, 8.7, 21.48], [6.03, 6.96, 23.25], [3.02, 5.22, 25.04], [3.02, 8.7, 25.04], [6.03, 6.96, 26.82], [3.01, 8.53, 29.17], [2.74, 6.33, 32.17], [5.95, 7.04, 30.31], [1.04, 9.19, 32.69], [3.43, 4.04, 49.75], [3.38, 5.78, 50.37], [0.71, 5.78, 47.8], [3.66, 4.04, 47.95], [5.78, 4.04, 46.92], [2.65, 5.78, 46.82], [1.73, 7.52, 45.89], [4.67, 5.78, 45.95], [1.69, 7.52, 44.01], [5.71, 4.04, 44.01], [4.7, 5.78, 44.01], [2.69, 5.78, 44.01], [1.69, 7.52, 42.11], [4.7, 5.78, 42.11], [5.71, 4.04, 41.14], [2.69, 5.78, 41.14], [0.68, 5.78, 40.17], [3.7, 4.04, 40.17], [0.68, 5.78, 38.27], [5.71, 4.04, 38.27], [3.7, 4.04, 38.27], [2.69, 5.78, 38.27], [0.59, 5.76, 36.39], [3.76, 4.1, 36.35], [5.72, 4.04, 35.31], [2.6, 5.77, 35.51], [1.72, 7.49, 34.5], [4.94, 5.81, 34.11], [5.54, 3.81, 32.02], [5.59, 5.58, 32.34], [3.43, 7.52, 49.75], [3.38, 9.26, 50.37], [0.71, 9.26, 47.8], [3.66, 7.52, 47.95], [5.78, 7.52, 46.92], [2.65, 9.26, 46.82], [1.73, 0.56, 45.89], [4.67, 9.26, 45.95], [1.69, 0.56, 44.01], [5.71, 7.52, 44.01], [4.7, 9.26, 44.01], [2.69, 9.26, 44.01], [1.69, 0.56, 42.11], [4.7, 9.26, 42.11], [5.71, 7.52, 41.14], [2.69, 9.26, 41.14], [0.68, 9.26, 40.17], [3.7, 7.52, 40.17], [0.68, 9.26, 38.27], [5.71, 7.52, 38.27], [3.7, 7.52, 38.27], [2.69, 9.26, 38.27], [0.62, 9.25, 36.37], [3.76, 7.48, 36.34], [5.74, 7.49, 35.4], [2.68, 9.25, 35.52], [1.74, 0.53, 34.52], [4.68, 9.3, 34.34], [3.17, 8.83, 31.66], [4.24, 9.8, 32.58], [3.43, 0.56, 49.75], [3.38, 2.3, 50.37], [0.71, 2.3, 47.8], [3.66, 0.56, 47.95], [5.78, 0.56, 46.92], [2.65, 2.3, 46.82], [1.73, 4.04, 45.89], [4.67, 2.3, 45.95], [1.69, 4.04, 44.01], [5.71, 0.56, 44.01], [4.7, 2.3, 44.01], [2.69, 2.3, 44.01], [1.69, 4.04, 42.11], [4.7, 2.3, 42.11], [5.71, 0.56, 41.14], [2.69, 2.3, 41.14], [0.68, 2.3, 40.17], [3.7, 0.56, 40.17], [0.68, 2.3, 38.27], [5.71, 0.56, 38.27], [3.7, 0.56, 38.27], [2.69, 2.3, 38.27], [0.63, 2.32, 36.35], [3.76, 0.57, 36.37], [5.74, 0.58, 35.4], [2.7, 2.32, 35.5], [1.72, 4.08, 34.47], [4.57, 2.35, 34.27], [5.41, 0.68, 32.24], [4.45, 2.34, 32.28]], "largest_force_eV_per_A": 0.016}, "notes_on_the_results": {"warnings": ["The slab of InGaO₃ carries a field, by which its levels are put 0.47 eV lower at the interface than in its middle. The values are less sure for that.", "In the slab of InGaO₃, the elements' potentials have shifted from the bulk's by amounts that differ by 0.36 eV, and their mean places its edges.", "InGaO₃'s bare levels, and so the dipole, are those of its partly filled plane, and may be far from a real surface's. So may the line-up, where the crystals hardly bond.", "In r²SCAN's narrower gaps the two crystals' bands overlap, so charge that passes between them may make the offsets too small.", "The joined cell has rearranged, moving an atom of K in K₃Sb by 2.1 Å and an atom of O in InGaO₃ by 3.0 Å, and another search could end elsewhere.", "The crystals have begun to react or mix, and the values include that. These atoms have lost at least half of their shortest bonds to their own crystal, and are bonded to the other: 1 O of InGaO₃ (from Ga to K)."]}, "run_times": ["structure search with the learned potential PET-MAD and D3 (130 atoms): 609 s on 16 vCPUs (AMD EPYC).", "r²SCAN+rVV10 potentials and edges of a bulk crystal in our DFT code, 2 runs (8 to 10 atoms): 6 s each on 16 vCPUs (AMD EPYC).", "HSE06 band edges of a bulk crystal in our DFT code, 2 runs (8 to 10 atoms): 8 to 23 s each on 16 vCPUs (AMD EPYC, Intel Xeon).", "r²SCAN+rVV10 relaxation of a slab in our DFT code, 3 runs (40 to 130 atoms): 21 to 488 s each on 16 vCPUs (AMD EPYC, Intel Xeon).", "r²SCAN+rVV10 single point of a slab in our DFT code, 3 runs (40 to 130 atoms): 32 to 146 s each on 16 vCPUs (AMD EPYC, Intel Xeon)."]}